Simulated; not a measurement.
{"material": "P6₃/mmc Ta₂AlC(0001) on Fm-3m PbSe(100)", "family": "metals on semiconductors and insulators", "design": {"substrate": "PbSe", "film": "Ta2AlC", "fit": 1}, "method": "One abrupt interface between two stoichiometric slabs in vacuum, at 0 K, with the film strained to the substrate. Indices are on the axes of each space group's standard setting. Each crystal was relaxed beforehand in r²SCAN+rVV10 in VASP. The learned potential PET-MAD ranked its faces and endings, and with D3 chose the arrangement, and but for magnetic metals and some other magnets set the film's thinning and inner displacements and each slab's far face, which DFT holds as they are. r²SCAN+rVV10 in our DFT code (PAW, 480 eV, dipole correction) relaxed up to 6 Å on each side of the interface, and the same atoms of each slab alone, for up to three pairs of endings. The values are those of the pair with the highest work of separation less the cost of its two cuts, which is the potential's less what the bare slabs gain in DFT. Band edges are those of the unstrained bulk crystals in HSE06, plus any spin–orbit shift, lined up by the atoms' potentials in each slab's middle, and followed to the interface along any field there. The spin–orbit shifts of PbSe are HSE06's own, on that build. They're how far the whole zone's edges move, against the mean potential, when the coupling is turned on.", "check_against_measurements": {"summary": "The barriers were compared with published measurements on 249 pairs, whatever face was measured and with a pair's two barriers related by its measured gap, and were 0.45 eV off for electrons and 0.53 for holes (root mean square), with the largest misses on wide gaps. Their differences between two substrates under one metal beat predicting none, though for electrons only narrowly without the gaps of over 5 eV, but those between two metals on one substrate didn't: they were 0.44 eV off against 0.38, though 70% of those measured at 0.2 eV or more had the right sign. The works were compared with those of 62 pairs, mostly from liquid drops on ceramics or glass and then raised by 28% (the median by which the solid metals' calculated surface energies exceed their liquids' measured surface tensions), and were 0.76 J/m² too high on average, most of all on nitrides, SiC and diamond, and their differences were worse than predicting none (1.04 against 0.54 J/m²). The dipole is unchecked. Where two metals' barriers were calculated to differ by 0.65 eV or more, the measured difference was typically a third of that, so a ranking of metals is the calculation's, and may not hold in real contacts. The 25 electron barriers that were calculated at 0.6 eV or less, with 1.5 eV or more for holes, were 0.5 eV too low on average. About a fifth of the library was added after this comparison: most of its magnets, ordered alloys and semimetals, every crystal of over 24 atoms, and those with Pr, Nd or a noble gas. Eleven electron barriers with those metals, seven of them Cr's, were then 0.77 eV off, or 0.43 without Cr on BN, which was 2.2 eV too low. Three more were stopped unfinished.", "properties": {"electron barrier": {"bar": "missed, with an error in a change of substrate of 0.63 eV, against a bar of 0.40 and 1.31 for predicting no change", "least_change_taken_as_resolved": "0.65 eV"}, "hole barrier": {"bar": "missed, with an error in a change of substrate of 0.80 eV, against a bar of 0.40 and 1.71 for predicting no change", "least_change_taken_as_resolved": "0.8 eV"}}, "failed": {"a barrier's change between two metals on one substrate": "an error of 0.44 eV, against a bar of 0.40 and 0.38 for predicting no change", "work of separation": "an error in a change of 1.04 J/m², against a bar of 0.45 and 0.54 for predicting no change"}}, "known_limit": "Against measurements of liquid metals on crystals with a gap, this method's works of separation did worse than predicting no change. They are those of ideal, clean faces, and can be many times the measured ones, above all on diamond, SiC and nitrides. Our DFT code often warns that a k-mesh, which is shifted off Γ, lacks the crystal's symmetry. For 107 bulk crystals with that warning, the HSE06 gaps were within 0.1 eV of VASP's. Its effect on the slabs is untested.", "warnings": ["Nothing tests how far the two crystals would react in time, or whether this interface could be grown. Other faces, endings or oxygen contents can give very different values."], "caution": "Some of these results are doubtful; see the notes after them.", "substrate": {"formula": "PbSe", "space_group": "Fm-3m", "lattice_lengths_A": [6.145, 6.145, 6.145], "face": "(100)", "cells_in_the_ending": 1, "outer_planes_before_relaxing": "PbSe, PbSe at 3.1 Å", "on_the_relaxed_bare_face": "each element's outermost atom lies at a depth of 0.0 Å for Se and 0.1 Å for Pb", "hse06_gap_eV": 0.15, "r2scan_rvv10_gap_without_spin_orbit_coupling_eV": 0.57, "spin_orbit_coupling_included": true, "bare_ionisation_energy_eV": 4.51, "bare_electron_affinity_eV": 4.36}, "film": {"formula": "Ta2AlC", "space_group": "P6_3/mmc", "lattice_lengths_A": [3.068, 3.068, 13.912], "face": "(0001)", "cells_in_the_ending": 1, "outer_planes_before_relaxing": "Ta, C at 1.3 Å, Ta at 2.5 Å", "on_the_relaxed_bare_face": "each element's outermost atom lies at a depth of 0.0 Å for Ta, 1.2 Å for C and 4.8 Å for Al", "note": "The lattice lengths are the unstrained crystal's, and the bare levels the strained film's.", "bare_work_function_eV": 5.2}, "fit": "12 cells of Ta₂AlC(0001) on 5 of PbSe(100), with [11-20] along [001], in 94.4 Å² and 176 atoms; the film is strained by +0.1% and −3.6% in the plane and +1.7% along its normal", "values": {"electron_barrier_eV": null, "hole_barrier_eV": null, "work_of_separation_J_per_m2": 2.77, "shortest_distance_across_A": 2.58, "interface_dipole_eV": null}, "standard_errors": {"electron_barrier_eV": null, "hole_barrier_eV": null, "interface_dipole_eV": null}, "definitions": {"electron_barrier_eV": "The substrate's conduction edge less the Fermi level.", "hole_barrier_eV": "The Fermi level less the substrate's valence edge.", "work_of_separation_J_per_m2": "The energy to part the interface into two relaxed slabs, with the film still strained.", "shortest_distance_across_A": "The shortest distance between an atom of the substrate and one of the film.", "interface_dipole_eV": "How far joining raises the film's levels against the substrate's, from where a common vacuum level puts them.", "standard_errors": "Rough allowances for tied endings, a field in a slab, charge in r²SCAN's bands or a semimetal's gap on the k-mesh. They aren't statistical, and leave out the method's own error."}, "search": ["the learned potential PET-MAD, with D3's dispersion, relaxed 32 placings of 2 pairs of endings, and has a work of separation of 2.97 J/m² for this one", "PbSe ends, before relaxing and in one cell of its face, in PbSe, PbSe at 3.1 Å", "Ta₂AlC ends, before relaxing and in one cell of its face, in Ta, C at 1.3 Å, Ta at 2.5 Å"], "other_endings": [], "bonding": "shortest distance across 2.58 Å (Ta–Se, the film's atom first); contacts within 1.17 times their covalent radii and 0.7 Å of both atoms' shortest: Ta–Se 15.9 per nm² at 2.58–2.79 Å, Ta–Pb 14.8 per nm² at 3.03–3.32 Å", "structure": {"cell_A": [[4.345, 4.345, 0.0], [-13.036, 8.69, 0.0], [0.0, 0.0, 50.4]], "symbols": "Pb Se Pb Se Pb Se Pb Se Pb Se Pb Se Pb Se Pb Se Pb Se Pb Se Pb Se Pb Se Pb Se Pb Se Pb Se Pb Se Pb Se Pb Se Pb Se Pb Se Pb Se Pb Se Pb Se Pb Se Pb Se Pb Se Pb Se Pb Se Pb Se Pb Se Pb Se Pb Se Pb Se Pb Se Pb Se Pb Se Pb Se Pb Se Pb Se Pb Se Al Ta C Ta Al Ta C Ta Al Ta C Ta Al Ta C Ta Al Ta C Ta Al Ta C Ta Al Ta C Ta Al Ta C Ta Al Ta C Ta Al Ta C Ta Al Ta C Ta Al Ta C Ta Al Ta C Ta Al Ta C Ta Al Ta C Ta Al Ta C Ta Al Ta C Ta Al Ta C Ta Al Ta C Ta Al Ta C Ta Al Ta C Ta Al Ta C Ta Al Ta C Ta Al Ta C Ta", "substrate_atoms": 80, "positions_from_the_learned_potential_A": [[-6.52, 10.86, 7.18], [-8.69, 8.68, 7.16], [-8.69, 8.69, 10.06], [-6.52, 10.86, 10.06], [-6.52, 10.86, 13.26], [-8.69, 8.69, 13.26], [-8.69, 8.69, 16.34], [-6.52, 10.86, 16.34], [-6.52, 10.86, 19.41], [-8.69, 8.69, 19.41], [-8.69, 8.69, 22.48], [-6.52, 10.86, 22.48], [-6.52, 10.87, 25.47], [-8.67, 8.67, 25.44], [-7.79, 6.67, 28.77], [-5.53, 8.67, 29.36], [-2.18, 6.52, 7.18], [-4.35, 4.34, 7.16], [-4.35, 4.34, 10.06], [-2.18, 6.51, 10.06], [-2.17, 6.52, 13.26], [-4.35, 4.35, 13.26], [-4.35, 4.35, 16.34], [-2.17, 6.52, 16.34], [-2.17, 6.52, 19.41], [-4.35, 4.35, 19.41], [-4.35, 4.35, 22.48], [-2.17, 6.52, 22.48], [-2.18, 6.52, 25.45], [-4.35, 4.29, 25.44], [-2.36, 3.36, 28.69], [-0.26, 5.55, 29.31], [-6.52, 6.52, 7.18], [-4.35, 8.68, 7.16], [-4.35, 8.69, 10.06], [-6.52, 6.51, 10.06], [-6.52, 6.52, 13.26], [-4.35, 8.69, 13.26], [-4.35, 8.69, 16.34], [-6.52, 6.52, 16.34], [-6.52, 6.52, 19.41], [-4.35, 8.69, 19.41], [-4.35, 8.69, 22.48], [-6.52, 6.52, 22.48], [-6.55, 6.49, 25.45], [-4.31, 8.69, 25.43], [-2.41, 7.8, 28.7], [-4.52, 5.51, 29.33], [2.17, 2.17, 7.18], [-8.69, 13.03, 7.16], [4.34, 4.34, 10.06], [2.17, 2.17, 10.06], [2.17, 2.17, 13.26], [0.0, 0.0, 13.26], [0.0, 0.0, 16.34], [2.17, 2.17, 16.34], [2.17, 2.17, 19.41], [0.0, 0.0, 19.41], [0.0, 0.0, 22.48], [2.17, 2.17, 22.48], [-10.87, 10.84, 25.46], [-12.99, 8.67, 25.43], [-11.03, 7.62, 28.81], [-9.25, 10.24, 29.39], [-2.18, 2.17, 7.18], [-0.0, 4.34, 7.16], [-0.0, 4.34, 10.06], [-2.18, 2.17, 10.06], [-2.17, 2.17, 13.26], [-0.0, 4.35, 13.26], [-0.0, 4.35, 16.34], [-2.17, 2.17, 16.34], [-2.17, 2.17, 19.41], [-0.0, 4.35, 19.41], [-0.0, 4.35, 22.48], [-2.17, 2.17, 22.48], [-2.19, 2.14, 25.44], [0.03, 4.34, 25.42], [0.79, 2.34, 28.66], [2.92, 4.71, 29.3], [-7.55, 6.35, 43.24], [-7.07, 8.04, 41.0], [-8.75, 7.54, 39.72], [-7.53, 6.33, 38.43], [-7.03, 8.01, 36.18], [-7.53, 6.32, 33.92], [-8.75, 7.56, 32.7], [-7.05, 8.04, 31.43], [-5.38, 8.52, 43.24], [-4.89, 10.21, 41.0], [-6.57, 9.72, 39.72], [-5.36, 8.5, 38.43], [-4.86, 10.18, 36.18], [-5.34, 8.51, 33.93], [-6.57, 9.73, 32.69], [-4.92, 10.24, 31.38], [-4.65, 5.62, 43.24], [-4.17, 7.31, 41.0], [-5.85, 6.82, 39.72], [-4.64, 5.61, 38.43], [-4.14, 7.28, 36.18], [-4.64, 5.62, 33.93], [-5.85, 6.83, 32.63], [-4.18, 7.32, 31.29], [-3.93, 2.73, 43.24], [-3.44, 4.42, 41.0], [-5.12, 3.92, 39.72], [-3.91, 2.71, 38.43], [-3.41, 4.38, 36.18], [-3.91, 2.71, 33.93], [-5.13, 3.94, 32.65], [-3.45, 4.41, 31.43], [-2.48, 7.79, 43.24], [-6.34, 5.14, 41.0], [-3.68, 8.99, 39.72], [-2.46, 7.78, 38.43], [-6.31, 5.11, 36.18], [-2.48, 7.79, 33.92], [-3.69, 9.01, 32.62], [-6.34, 5.15, 31.31], [-1.76, 4.9, 43.24], [-1.27, 6.59, 41.0], [-2.95, 6.1, 39.72], [-1.74, 4.88, 38.43], [-1.24, 6.56, 36.18], [-1.73, 4.88, 33.93], [-2.97, 6.1, 32.65], [-1.29, 6.59, 31.43], [-1.03, 2.0, 43.24], [-0.55, 3.69, 41.0], [-2.23, 3.2, 39.72], [-1.02, 1.99, 38.43], [-0.52, 3.66, 36.18], [-1.01, 1.99, 33.91], [-2.21, 3.19, 32.64], [-0.54, 3.71, 31.31], [1.14, 4.17, 43.24], [1.62, 5.86, 41.0], [-0.06, 5.37, 39.72], [1.16, 4.16, 38.43], [1.66, 5.83, 36.18], [1.17, 4.16, 33.9], [-0.05, 5.37, 32.63], [1.62, 5.87, 31.28], [-11.17, 9.97, 43.24], [2.35, 2.97, 41.0], [0.67, 2.48, 39.72], [-11.15, 9.95, 38.43], [2.38, 2.94, 36.18], [-11.16, 9.98, 33.94], [0.68, 2.49, 32.61], [2.38, 2.97, 31.27], [-10.45, 7.07, 43.24], [-9.96, 8.76, 41.0], [-11.64, 8.27, 39.72], [-10.43, 7.06, 38.43], [-9.93, 8.73, 36.18], [-10.43, 7.07, 33.97], [-11.64, 8.29, 32.68], [-9.94, 8.77, 31.42], [-9.0, 12.14, 43.24], [0.18, 0.79, 41.0], [2.84, 4.65, 39.72], [-8.98, 12.13, 38.43], [0.21, 0.76, 36.18], [-9.0, 12.15, 33.94], [2.84, 4.66, 32.6], [0.19, 0.79, 31.35], [-8.27, 9.24, 43.24], [-7.79, 10.93, 41.0], [-9.47, 10.44, 39.72], [-8.26, 9.23, 38.43], [-7.76, 10.9, 36.18], [-8.26, 9.24, 33.97], [-9.48, 10.46, 32.68], [-7.8, 10.95, 31.46]], "relaxed_positions_A": [[-6.52, 10.86, 7.18], [-8.69, 8.68, 7.16], [-8.69, 8.69, 10.06], [-6.52, 10.86, 10.06], [-6.52, 10.86, 13.26], [-8.69, 8.69, 13.26], [-8.69, 8.69, 16.34], [-6.52, 10.86, 16.34], [-6.52, 10.86, 19.41], [-8.69, 8.69, 19.41], [-8.69, 8.69, 22.48], [-6.52, 10.86, 22.48], [-6.49, 10.83, 25.44], [-8.69, 8.68, 25.48], [-7.8, 6.7, 28.77], [-5.56, 8.7, 29.33], [-2.18, 6.52, 7.18], [-4.35, 4.34, 7.16], [-4.35, 4.34, 10.06], [-2.18, 6.51, 10.06], [-2.17, 6.52, 13.26], [-4.35, 4.35, 13.26], [-4.35, 4.35, 16.34], [-2.17, 6.52, 16.34], [-2.17, 6.52, 19.41], [-4.35, 4.35, 19.41], [-4.35, 4.35, 22.48], [-2.17, 6.52, 22.48], [-2.14, 6.47, 25.43], [-4.37, 4.31, 25.46], [-2.32, 3.34, 28.63], [-0.29, 5.6, 29.25], [-6.52, 6.52, 7.18], [-4.35, 8.68, 7.16], [-4.35, 8.69, 10.06], [-6.52, 6.51, 10.06], [-6.52, 6.52, 13.26], [-4.35, 8.69, 13.26], [-4.35, 8.69, 16.34], [-6.52, 6.52, 16.34], [-6.52, 6.52, 19.41], [-4.35, 8.69, 19.41], [-4.35, 8.69, 22.48], [-6.52, 6.52, 22.48], [-6.49, 6.49, 25.44], [-4.34, 8.68, 25.46], [-2.47, 7.85, 28.66], [-4.5, 5.51, 29.32], [2.17, 2.17, 7.18], [-8.69, 13.03, 7.16], [4.34, 4.34, 10.06], [2.17, 2.17, 10.06], [2.17, 2.17, 13.26], [0.0, 0.0, 13.26], [0.0, 0.0, 16.34], [2.17, 2.17, 16.34], [2.17, 2.17, 19.41], [0.0, 0.0, 19.41], [0.0, 0.0, 22.48], [2.17, 2.17, 22.48], [-10.8, 10.82, 25.43], [-13.02, 8.68, 25.47], [-11.02, 7.6, 28.79], [-9.29, 10.25, 29.32], [-2.18, 2.17, 7.18], [-0.0, 4.34, 7.16], [-0.0, 4.34, 10.06], [-2.18, 2.17, 10.06], [-2.17, 2.17, 13.26], [0.0, 4.35, 13.26], [0.0, 4.35, 16.34], [-2.17, 2.17, 16.34], [-2.17, 2.17, 19.41], [0.0, 4.35, 19.41], [0.0, 4.35, 22.48], [-2.17, 2.17, 22.48], [-2.16, 2.1, 25.41], [0.0, 4.34, 25.46], [0.82, 2.36, 28.59], [2.93, 4.75, 29.26], [-7.54, 6.35, 43.2], [-7.05, 8.04, 40.96], [-8.73, 7.55, 39.68], [-7.52, 6.34, 38.39], [-7.02, 8.01, 36.14], [-7.53, 6.33, 33.88], [-8.76, 7.57, 32.63], [-7.07, 8.06, 31.41], [-5.36, 8.52, 43.2], [-4.88, 10.21, 40.96], [-6.56, 9.72, 39.68], [-5.35, 8.51, 38.39], [-4.85, 10.18, 36.14], [-5.35, 8.51, 33.89], [-6.57, 9.74, 32.63], [-4.92, 10.24, 31.34], [-4.64, 5.63, 43.2], [-4.16, 7.32, 40.96], [-5.84, 6.82, 39.68], [-4.62, 5.61, 38.39], [-4.12, 7.28, 36.14], [-4.63, 5.62, 33.9], [-5.85, 6.84, 32.6], [-4.19, 7.32, 31.27], [-3.92, 2.73, 43.2], [-3.43, 4.42, 40.96], [-5.11, 3.93, 39.68], [-3.9, 2.72, 38.39], [-3.4, 4.39, 36.14], [-3.89, 2.72, 33.9], [-5.12, 3.94, 32.63], [-3.44, 4.41, 31.42], [-2.47, 7.8, 43.2], [-6.33, 5.14, 40.96], [-3.66, 9.0, 39.68], [-2.45, 7.78, 38.39], [-6.3, 5.11, 36.14], [-2.48, 7.8, 33.88], [-3.68, 9.01, 32.58], [-6.32, 5.14, 31.3], [-1.74, 4.9, 43.2], [-1.26, 6.59, 40.96], [-2.94, 6.1, 39.68], [-1.73, 4.89, 38.39], [-1.23, 6.56, 36.14], [-1.72, 4.88, 33.89], [-2.95, 6.1, 32.62], [-1.27, 6.59, 31.42], [-1.02, 2.01, 43.2], [-0.53, 3.7, 40.96], [-2.21, 3.2, 39.68], [-1.0, 1.99, 38.39], [-0.5, 3.66, 36.14], [-0.99, 1.99, 33.88], [-2.2, 3.2, 32.61], [-0.52, 3.71, 31.29], [1.15, 4.18, 43.2], [1.64, 5.87, 40.96], [-0.04, 5.38, 39.68], [1.17, 4.16, 38.39], [1.67, 5.84, 36.14], [1.18, 4.16, 33.86], [-0.04, 5.37, 32.6], [1.63, 5.91, 31.26], [-11.16, 9.97, 43.2], [2.36, 2.97, 40.96], [0.68, 2.48, 39.68], [-11.14, 9.96, 38.39], [2.39, 2.94, 36.14], [-11.15, 9.97, 33.91], [0.68, 2.5, 32.58], [2.37, 2.99, 31.24], [-10.43, 7.07, 43.2], [-9.95, 8.77, 40.96], [-11.63, 8.27, 39.68], [-10.42, 7.06, 38.39], [-9.92, 8.73, 36.14], [-10.42, 7.06, 33.92], [-11.65, 8.3, 32.64], [-9.98, 8.79, 31.37], [-8.98, 12.14, 43.2], [0.19, 0.8, 40.96], [2.85, 4.65, 39.68], [-8.97, 12.13, 38.39], [0.22, 0.77, 36.14], [-8.98, 12.14, 33.91], [2.85, 4.66, 32.57], [0.18, 0.82, 31.32], [-8.26, 9.25, 43.2], [-7.78, 10.94, 40.96], [-9.46, 10.45, 39.68], [-8.24, 9.23, 38.39], [-7.74, 10.91, 36.14], [-8.25, 9.23, 33.92], [-9.49, 10.46, 32.63], [-7.83, 10.96, 31.42]], "largest_force_eV_per_A": 0.04}, "notes_on_the_results": {"warnings": ["Spin–orbit coupling may close or invert PbSe's gap, so its edges may be out by a few tenths of an eV.", "The joined cell has rearranged, moving an atom of Se in PbSe by 2.5 Å, and another search could end elsewhere.", "The comparison with measurements had no search of the whole zone, and took every spin–orbit shift from r²SCAN, so it doesn't test how the edges of PbSe are found here."], "why_null": "Values of electron_barrier_eV, hole_barrier_eV and interface_dipole_eV that aren't known to be sound are left out."}, "run_times": ["structure search with the learned potential PET-MAD and D3 (176 atoms): 375 s on 16 vCPUs (AMD EPYC).", "r²SCAN+rVV10 potentials and edges of a bulk crystal in our DFT code (2 atoms): 4 s on 16 vCPUs (AMD EPYC).", "HSE06 band edges of a bulk crystal in our DFT code (2 atoms): 6 s on 16 vCPUs (AMD EPYC).", "r²SCAN+rVV10 relaxation of a slab in our DFT code, 3 runs (80 to 176 atoms): 90 to 1,141 s each on 16 vCPUs (AMD EPYC, Intel Xeon).", "r²SCAN+rVV10 single point of a slab in our DFT code (176 atoms): 384 s on 60 vCPUs (Intel Xeon).", "r²SCAN+rVV10 single point of a slab in our DFT code, 2 runs (80 to 96 atoms): 58 to 115 s each on 16 vCPUs (AMD EPYC, Intel Xeon).", "HSE06 band edges of PbSe, at listed points and over the zone, in our DFT code (2 atoms): 9 s on 16 vCPUs (Intel Xeon).", "HSE06 band edges of PbSe over the zone, without and with spin–orbit coupling, each started from r²SCAN, in our DFT code (2 atoms): 41 s on 16 vCPUs (Intel Xeon)."]}